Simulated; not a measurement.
{"material": "amorphous La₅₀Si₅₀ oxide", "family": "silicate, aluminate and oxynitride glasses", "design": {"Al": 0, "Mg": 0, "Sr": 0, "La": 50, "Y": 0, "Sc": 0, "Ta": 0, "Ti": 0, "nitrogen": 0}, "nominal_atomic_percent": {"La": 18.18, "Si": 18.18, "O": 63.64}, "method": "One small cell of this glass, which a learned potential quenched from the melt. r²SCAN in the DFT code relaxed the atoms without spin, in a cell whose volume the potential had set, and HSE06 was run on the result. A gap lies between a cell's highest filled and lowest empty levels at Γ, so tail and defect states count. The formation energy is from the elements' crystals and O₂ and N₂ molecules, with no correction. The quench is many orders of magnitude faster than any real melt's, and the glass has no hydrogen or pores, so a deposited film may be denser or lighter. This composition may crystallise or unmix when it is really melted.", "check_against_measurements": "None of these values has been checked against measurements.", "atoms_in_the_cell": {"La": 14, "O": 49, "Si": 14}, "shows_crystalline_order": false, "formation_energy_ev_per_atom": -3.368, "r2scan_gap_ev": 4.679, "hse06_gap_ev": 5.858, "relaxation": {"converged": true, "steps": 7, "energy_change_ev": -0.098, "largest_force_left_ev_per_angstrom": 0.038}, "structure_from_the_learned_potential": {"cubic_cell_side_angstrom": 10.44, "positions_angstrom": {"La": [[0.184, 4.464, 6.407], [1.637, 7.144, 0.782], [6.978, 5.029, 4.496], [10.344, 9.115, 4.152], [2.233, 7.747, 7.499], [4.892, 10.022, 1.512], [3.413, 4.539, 9.1], [5.017, 2.183, 5.561], [10.209, 3.86, 10.153], [1.811, 2.586, 2.714], [8.886, 0.407, 1.263], [6.083, 8.975, 5.337], [5.948, 7.367, 9.172], [8.131, 0.701, 7.637]], "O": [[0.523, 1.702, 0.655], [2.393, 1.104, 6.533], [8.577, 7.554, 8.315], [6.538, 9.402, 7.834], [0.36, 6.945, 3.012], [2.478, 5.542, 6.622], [10.24, 6.804, 6.403], [3.182, 6.194, 4.052], [1.694, 3.062, 8.252], [5.101, 5.243, 2.461], [9.035, 0.923, 3.61], [8.879, 4.468, 8.195], [1.309, 5.431, 9.715], [9.482, 4.87, 4.385], [8.298, 2.831, 0.849], [4.678, 9.547, 9.65], [8.834, 9.044, 6.06], [8.389, 6.056, 2.4], [2.019, 3.875, 4.752], [5.616, 7.274, 3.875], [3.779, 7.653, 1.922], [10.3, 1.528, 7.343], [6.635, 0.904, 0.408], [7.128, 2.706, 8.992], [0.916, 9.577, 0.95], [5.065, 1.117, 7.7], [1.822, 9.089, 5.584], [6.166, 5.1, 8.594], [6.561, 0.081, 3.172], [4.203, 2.737, 2.962], [7.46, 6.844, 6.045], [0.654, 8.121, 9.105], [4.058, 0.063, 4.748], [4.245, 8.971, 7.102], [8.649, 8.727, 2.502], [4.612, 4.48, 5.439], [9.326, 7.367, 0.358], [1.753, 0.491, 9.061], [2.947, 0.851, 1.063], [1.524, 0.616, 4.02], [8.995, 9.796, 9.556], [6.9, 2.698, 3.883], [7.087, 0.757, 5.537], [3.709, 6.75, 9.195], [6.773, 7.752, 0.881], [5.602, 3.392, 0.65], [0.203, 4.515, 1.987], [7.053, 3.561, 6.519], [3.15, 4.141, 1.033]], "Si": [[3.105, 5.014, 5.195], [6.873, 2.485, 0.176], [1.416, 1.515, 7.805], [9.922, 5.576, 2.985], [4.392, 6.649, 3.03], [4.997, 10.02, 8.135], [4.531, 3.821, 1.825], [7.288, 4.078, 8.028], [9.541, 8.283, 9.431], [1.582, 0.464, 0.279], [7.471, 1.188, 3.981], [8.805, 7.512, 6.668], [2.502, 0.081, 5.22], [8.195, 7.489, 1.581]]}}, "structure_relaxed_by_dft": {"cubic_cell_side_angstrom": 10.44, "positions_angstrom": {"La": [[0.2, 4.468, 6.429], [1.637, 7.079, 0.805], [6.988, 5.031, 4.482], [10.349, 9.171, 4.147], [2.204, 7.722, 7.485], [4.873, 10.053, 1.494], [3.433, 4.514, 9.06], [5.019, 2.176, 5.542], [10.205, 3.867, 10.143], [1.826, 2.62, 2.703], [8.842, 0.42, 1.273], [6.069, 8.945, 5.356], [5.957, 7.339, 9.209], [8.112, 0.67, 7.66]], "O": [[0.496, 1.716, 0.687], [2.374, 1.075, 6.57], [8.593, 7.542, 8.332], [6.534, 9.351, 7.84], [0.365, 6.998, 3.058], [2.488, 5.534, 6.608], [10.274, 6.814, 6.432], [3.179, 6.123, 4.006], [1.657, 3.046, 8.241], [5.134, 5.239, 2.434], [9.032, 0.93, 3.622], [8.87, 4.485, 8.205], [1.313, 5.415, 9.641], [9.528, 4.862, 4.368], [8.26, 2.832, 0.81], [4.659, 9.538, 9.649], [8.876, 9.057, 6.1], [8.397, 6.09, 2.431], [2.054, 3.827, 4.788], [5.603, 7.216, 3.921], [3.795, 7.647, 1.932], [10.266, 1.5, 7.374], [6.613, 0.906, 0.335], [7.103, 2.707, 8.945], [0.903, 9.587, 1.004], [5.083, 1.078, 7.669], [1.822, 9.087, 5.581], [6.149, 5.098, 8.538], [6.559, 0.137, 3.104], [4.192, 2.761, 2.938], [7.517, 6.846, 6.028], [0.677, 8.121, 9.139], [4.052, 0.071, 4.771], [4.234, 8.933, 7.113], [8.651, 8.756, 2.507], [4.635, 4.488, 5.468], [9.334, 7.362, 0.372], [1.697, 0.486, 9.097], [2.925, 0.877, 1.066], [1.542, 0.656, 4.045], [9.011, 9.791, 9.559], [6.906, 2.704, 3.88], [7.071, 0.731, 5.523], [3.702, 6.722, 9.224], [6.768, 7.764, 0.922], [5.565, 3.379, 0.603], [0.254, 4.649, 1.934], [7.104, 3.573, 6.483], [3.137, 4.202, 1.034]], "Si": [[3.125, 4.989, 5.192], [6.846, 2.487, 0.124], [1.38, 1.491, 7.827], [9.942, 5.628, 2.993], [4.402, 6.627, 3.022], [5.003, 9.985, 8.13], [4.526, 3.841, 1.795], [7.291, 4.087, 7.999], [9.559, 8.278, 9.444], [1.545, 0.47, 0.314], [7.468, 1.189, 3.979], [8.837, 7.523, 6.692], [2.496, 0.081, 5.238], [8.203, 7.511, 1.596]]}}, "run_times": ["a learned potential's quench at 7 K/ps in LAMMPS, 4 melts to a run, 4 runs (399 to 404 atoms): 3,505 to 3,559 s each on 4 vCPUs (AMD EPYC).", "a learned potential's quench of 6 small cells in LAMMPS (77 atoms): 279 s on 4 vCPUs (Intel Xeon).", "r²SCAN relaxation, 6 runs (77 atoms): 48 to 97 s each on 16 vCPUs (Intel Xeon).", "r²SCAN single point, 6 runs (77 atoms): 17 to 27 s each on 16 vCPUs (Intel Xeon).", "HSE06 single point, 6 runs (77 atoms): 116 to 242 s each on 16 vCPUs (Intel Xeon)."]}